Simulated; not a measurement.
{"material": "P6₃/mmc TaS₂(0001) on R3m InSe(0001)", "family": "metals on semiconductors and insulators", "design": {"substrate": "InSe R3m", "film": "TaS2", "fit": 1}, "method": "One abrupt interface between two stoichiometric slabs in vacuum, at 0 K, with the film strained to the substrate. Indices are on the axes of each space group's standard setting. Each crystal was relaxed beforehand in r²SCAN+rVV10 in VASP. The learned potential PET-MAD ranked its faces and endings, and with D3 chose the arrangement, and but for magnetic metals and some other magnets set the film's thinning and inner displacements and each slab's far face, which DFT holds as they are. r²SCAN+rVV10 in our DFT code (PAW, 480 eV, dipole correction) relaxed up to 6 Å on each side of the interface, and the same atoms of each slab alone, for up to three pairs of endings. The values are those of the pair with the highest work of separation less the cost of its two cuts, which is the potential's less what the bare slabs gain in DFT. Band edges are those of the unstrained bulk crystals in HSE06, plus any spin–orbit shift from r²SCAN in VASP, lined up by the atoms' potentials in each slab's middle, and followed to the interface along any field there.", "check_against_measurements": {"summary": "The barriers were compared with published measurements on 249 pairs, whatever face was measured and with a pair's two barriers related by its measured gap, and were 0.45 eV off for electrons and 0.53 for holes (root mean square), with the largest misses on wide gaps. Their differences between two substrates under one metal beat predicting none, though for electrons only narrowly without the gaps of over 5 eV, but those between two metals on one substrate didn't: they were 0.44 eV off against 0.38, though 70% of those measured at 0.2 eV or more had the right sign. The works were compared with those of 62 pairs, mostly from liquid drops on ceramics or glass and then raised by 28% (the median by which the solid metals' calculated surface energies exceed their liquids' measured surface tensions), and were 0.76 J/m² too high on average, most of all on nitrides, SiC and diamond, and their differences were worse than predicting none (1.04 against 0.54 J/m²). The dipole is unchecked. Where two metals' barriers were calculated to differ by 0.65 eV or more, the measured difference was typically a third of that, so a ranking of metals is the calculation's, and may not hold in real contacts. The 25 electron barriers that were calculated at 0.6 eV or less, with 1.5 eV or more for holes, were 0.5 eV too low on average. About a fifth of the library was added after this comparison: most of its magnets, ordered alloys and semimetals, every crystal of over 24 atoms, and those with Pr, Nd or a noble gas. Eleven electron barriers with those metals, seven of them Cr's, were then 0.77 eV off, or 0.43 without Cr on BN, which was 2.2 eV too low. Three more were stopped unfinished.", "properties": {"electron barrier": {"bar": "missed, with an error in a change of substrate of 0.63 eV, against a bar of 0.40 and 1.31 for predicting no change", "least_change_taken_as_resolved": "0.65 eV"}, "hole barrier": {"bar": "missed, with an error in a change of substrate of 0.80 eV, against a bar of 0.40 and 1.71 for predicting no change", "least_change_taken_as_resolved": "0.8 eV"}}, "failed": {"a barrier's change between two metals on one substrate": "an error of 0.44 eV, against a bar of 0.40 and 0.38 for predicting no change", "work of separation": "an error in a change of 1.04 J/m², against a bar of 0.45 and 0.54 for predicting no change"}}, "known_limit": "Against measurements of liquid metals on crystals with a gap, this method's works of separation did worse than predicting no change. They are those of ideal, clean faces, and can be many times the measured ones, above all on diamond, SiC and nitrides. Our DFT code often warns that a k-mesh, which is shifted off Γ, lacks the crystal's symmetry. For 107 bulk crystals with that warning, the HSE06 gaps were within 0.1 eV of VASP's. Its effect on the slabs is untested.", "warnings": ["Nothing tests how far the two crystals would react in time, or whether this interface could be grown. Other faces, endings or oxygen contents can give very different values."], "caution": "Some of these results are doubtful; see the notes after them.", "substrate": {"formula": "InSe", "space_group": "R3m", "lattice_lengths_A": [4.022, 4.022, 25.297], "face": "(0001)", "cells_in_the_ending": 1, "outer_planes_before_relaxing": "Se, In at 1.3 Å", "on_the_relaxed_bare_face": "each element's outermost atom lies at a depth of 0.0 Å for Se and 1.3 Å for In", "hse06_gap_eV": 1.12, "r2scan_rvv10_gap_without_spin_orbit_coupling_eV": 0.8, "spin_orbit_coupling_included": true, "bare_ionisation_energy_eV": 5.68, "bare_electron_affinity_eV": 4.55}, "film": {"formula": "TaS2", "space_group": "P6_3/mmc", "lattice_lengths_A": [3.322, 3.322, 12.152], "face": "(0001)", "cells_in_the_ending": 1, "outer_planes_before_relaxing": "S, Ta at 1.6 Å", "on_the_relaxed_bare_face": "each element's outermost atom lies at a depth of 0.0 Å for S and 1.6 Å for Ta", "note": "The lattice lengths are the unstrained crystal's, and the bare levels the strained film's.", "bare_work_function_eV": 6.14}, "fit": "13 cells of TaS₂(0001) on 9 of InSe(0001), with [2-750] along [1-210], in 126.1 Å² and 186 atoms; the film is strained by +0.7% and +0.7% in the plane and −0.8% along its normal", "values": {"electron_barrier_eV": 1.16, "hole_barrier_eV": -0.04, "work_of_separation_J_per_m2": 0.26, "shortest_distance_across_A": 3.37, "interface_dipole_eV": 0.43}, "standard_errors": {"electron_barrier_eV": 0.2, "hole_barrier_eV": 0.2, "interface_dipole_eV": 0.2}, "definitions": {"electron_barrier_eV": "The substrate's conduction edge less the Fermi level.", "hole_barrier_eV": "The Fermi level less the substrate's valence edge.", "work_of_separation_J_per_m2": "The energy to part the interface into two relaxed slabs, with the film still strained.", "shortest_distance_across_A": "The shortest distance between an atom of the substrate and one of the film.", "interface_dipole_eV": "How far joining raises the film's levels against the substrate's, from where a common vacuum level puts them.", "standard_errors": "Rough allowances for tied endings, a field in a slab, charge in r²SCAN's bands or a semimetal's gap on the k-mesh. They aren't statistical, and leave out the method's own error."}, "search": ["the learned potential PET-MAD, with D3's dispersion, relaxed 32 placings, and has a work of separation of 0.33 J/m² for this one", "InSe ends, before relaxing and in one cell of its face, in Se, In at 1.3 Å", "TaS₂ ends, before relaxing and in one cell of its face, in S, Ta at 1.6 Å"], "other_endings": [], "bonding": "shortest distance across 3.37 Å (S–Se, the film's atom first); contacts within 1.17 times their covalent radii and 0.7 Å of both atoms' shortest: none", "structure": {"cell_A": [[12.066, 0.0, 0.0], [-6.033, 10.449, 0.0], [0.0, 0.0, 48.0]], "symbols": "Se In In Se Se In In Se Se In In Se Se In In Se Se In In Se Se In In Se Se In In Se Se In In Se Se In In Se Se In In Se Se In In Se Se In In Se Se In In Se Se In In Se Se In In Se Se In In Se Se In In Se Se In In Se Se In In Se Se In In Se Se In In Se Se In In Se Se In In Se Se In In Se Se In In Se Se In In Se Se In In Se S Ta S S Ta S S Ta S S Ta S S Ta S S Ta S S Ta S S Ta S S Ta S S Ta S S Ta S S Ta S S Ta S S Ta S S Ta S S Ta S S Ta S S Ta S S Ta S S Ta S S Ta S S Ta S S Ta S S Ta S S Ta S S Ta S", "substrate_atoms": 108, "positions_from_the_learned_potential_A": [[2.02, 3.49, 6.72], [0.0, 2.33, 7.99], [-0.0, 2.32, 10.79], [4.02, 0.0, 12.06], [-0.0, 2.32, 15.16], [2.01, 1.16, 16.43], [2.01, 1.16, 19.22], [0.0, 2.32, 20.49], [2.01, 1.16, 23.6], [6.03, 10.45, 24.87], [10.05, 3.47, 27.67], [1.98, 1.16, 28.91], [0.0, 6.97, 6.72], [-2.01, 5.81, 7.99], [-2.01, 5.81, 10.79], [2.01, 3.48, 12.06], [-2.01, 5.81, 15.16], [0.0, 4.64, 16.43], [0.0, 4.64, 19.22], [-2.01, 5.81, 20.49], [-0.0, 4.64, 23.6], [-2.01, 3.48, 24.87], [8.04, 6.95, 27.67], [-0.01, 4.65, 28.93], [4.03, 0.01, 6.72], [-4.02, 9.29, 7.99], [-4.02, 9.29, 10.79], [0.0, 6.97, 12.06], [-4.02, 9.29, 15.16], [-2.01, 8.13, 16.43], [-2.01, 8.13, 19.22], [-4.02, 9.29, 20.49], [-2.01, 8.13, 23.6], [8.04, 6.96, 24.88], [6.02, 10.43, 27.66], [-2.02, 8.12, 28.94], [6.04, 3.49, 6.72], [4.03, 2.33, 7.99], [4.02, 2.32, 10.79], [8.04, 0.0, 12.06], [4.02, 2.32, 15.16], [6.03, 1.16, 16.43], [6.03, 1.16, 19.22], [4.02, 2.32, 20.49], [6.03, 1.16, 23.6], [-2.01, 10.45, 24.88], [2.0, 3.49, 27.67], [6.02, 1.13, 28.92], [4.03, 6.97, 6.72], [2.02, 5.81, 7.99], [2.01, 5.81, 10.79], [6.03, 3.48, 12.06], [2.01, 5.81, 15.16], [4.02, 4.64, 16.43], [4.02, 4.64, 19.22], [2.01, 5.81, 20.49], [4.02, 4.64, 23.6], [2.01, 3.49, 24.87], [-0.01, 6.97, 27.67], [4.04, 4.64, 28.89], [8.05, 0.01, 6.72], [0.0, 9.29, 7.99], [0.0, 9.29, 10.79], [4.02, 6.97, 12.06], [-0.0, 9.29, 15.16], [2.01, 8.13, 16.43], [2.01, 8.13, 19.22], [0.0, 9.29, 20.49], [2.01, 8.13, 23.6], [0.0, 6.97, 24.88], [-2.03, 10.44, 27.67], [2.02, 8.13, 28.93], [-2.01, 3.49, 6.72], [8.05, 2.33, 7.99], [8.04, 2.32, 10.79], [12.07, 0.0, 12.06], [8.04, 2.32, 15.16], [10.06, 1.16, 16.43], [10.06, 1.16, 19.22], [8.04, 2.32, 20.49], [10.06, 1.16, 23.6], [8.04, 0.0, 24.87], [6.04, 3.46, 27.66], [10.05, 1.15, 28.93], [-4.02, 6.97, 6.72], [6.04, 5.81, 7.99], [6.03, 5.81, 10.79], [10.06, 3.48, 12.06], [6.03, 5.81, 15.16], [8.04, 4.64, 16.43], [8.04, 4.64, 19.22], [6.03, 5.81, 20.49], [8.04, 4.64, 23.6], [6.04, 3.48, 24.87], [4.03, 6.97, 27.66], [8.05, 4.62, 28.93], [0.0, 0.01, 6.72], [4.03, 9.29, 7.99], [4.02, 9.29, 10.79], [8.04, 6.97, 12.06], [4.02, 9.29, 15.16], [6.03, 8.13, 16.43], [6.03, 8.13, 19.22], [4.02, 9.29, 20.49], [6.03, 8.13, 23.6], [4.02, 6.97, 24.87], [2.01, 10.44, 27.66], [6.04, 8.12, 28.93], [6.56, 0.16, 41.28], [7.96, 1.5, 39.73], [6.56, 0.17, 38.19], [6.13, 2.03, 35.25], [7.98, 1.5, 33.68], [6.11, 2.06, 32.17], [4.24, 2.57, 41.28], [5.63, 3.91, 39.73], [4.24, 2.58, 38.19], [3.79, 4.46, 35.26], [5.65, 3.92, 33.72], [3.79, 4.44, 32.19], [-2.72, 9.81, 41.28], [4.71, 0.7, 39.73], [-2.72, 9.81, 38.19], [2.87, 1.22, 35.25], [4.73, 0.7, 33.7], [2.89, 1.24, 32.17], [1.92, 4.98, 41.28], [3.31, 6.33, 39.73], [1.92, 4.99, 38.19], [1.46, 6.86, 35.23], [3.32, 6.33, 33.71], [1.47, 6.84, 32.14], [0.99, 1.77, 41.28], [2.39, 3.11, 39.73], [1.0, 1.77, 38.19], [0.53, 3.65, 35.24], [2.4, 3.1, 33.73], [0.56, 3.63, 32.15], [6.1, 9.0, 41.28], [-4.58, 10.35, 39.73], [6.1, 9.01, 38.19], [11.68, 0.43, 35.22], [-4.56, 10.34, 33.68], [11.69, 0.43, 32.12], [-0.4, 7.39, 41.28], [0.99, 8.74, 39.73], [-0.4, 7.4, 38.19], [-0.84, 9.26, 35.22], [1.02, 8.73, 33.67], [-0.84, 9.28, 32.13], [-1.33, 4.18, 41.28], [0.07, 5.52, 39.73], [-1.33, 4.18, 38.19], [-1.78, 6.06, 35.22], [0.07, 5.51, 33.68], [-1.77, 6.06, 32.12], [9.81, 0.96, 41.28], [-0.86, 2.31, 39.73], [9.81, 0.97, 38.19], [9.36, 2.85, 35.22], [-0.85, 2.3, 33.68], [9.36, 2.85, 32.12], [2.85, 8.2, 41.28], [4.24, 9.54, 39.73], [2.85, 8.2, 38.19], [2.41, 10.08, 35.22], [4.25, 9.54, 33.67], [2.4, 10.08, 32.12], [-3.65, 6.59, 41.28], [-2.25, 7.93, 39.73], [-3.65, 6.6, 38.19], [-4.09, 8.47, 35.22], [-2.24, 7.93, 33.67], [-4.09, 8.47, 32.12], [7.49, 3.38, 41.28], [8.88, 4.72, 39.73], [7.49, 3.38, 38.19], [7.05, 5.27, 35.23], [8.9, 4.72, 33.67], [7.02, 5.26, 32.15], [5.17, 5.79, 41.28], [6.56, 7.13, 39.73], [5.17, 5.79, 38.19], [4.72, 7.68, 35.23], [6.57, 7.14, 33.68], [4.7, 7.65, 32.13]], "relaxed_positions_A": [[2.02, 3.49, 6.72], [0.0, 2.33, 7.99], [0.0, 2.32, 10.79], [4.02, 0.0, 12.06], [0.0, 2.32, 15.16], [2.01, 1.16, 16.43], [2.01, 1.16, 19.22], [0.0, 2.32, 20.49], [2.01, 1.16, 23.6], [6.03, 10.45, 24.86], [10.06, 3.47, 27.65], [1.99, 1.17, 28.89], [0.0, 6.97, 6.72], [-2.01, 5.81, 7.99], [-2.01, 5.81, 10.79], [2.01, 3.48, 12.06], [-2.01, 5.81, 15.16], [0.0, 4.64, 16.43], [0.0, 4.64, 19.22], [-2.01, 5.81, 20.49], [0.0, 4.64, 23.6], [-2.01, 3.48, 24.86], [8.04, 6.95, 27.65], [-0.01, 4.66, 28.9], [4.03, 0.01, 6.72], [-4.02, 9.29, 7.99], [-4.02, 9.29, 10.79], [0.0, 6.97, 12.06], [-4.02, 9.29, 15.16], [-2.01, 8.13, 16.43], [-2.01, 8.13, 19.22], [-4.02, 9.29, 20.49], [-2.01, 8.13, 23.6], [8.04, 6.97, 24.86], [6.02, 10.44, 27.64], [-2.02, 8.12, 28.92], [6.04, 3.49, 6.72], [4.03, 2.33, 7.99], [4.02, 2.32, 10.79], [8.04, 0.0, 12.06], [4.02, 2.32, 15.16], [6.03, 1.16, 16.43], [6.03, 1.16, 19.22], [4.02, 2.32, 20.49], [6.03, 1.16, 23.6], [-2.01, 10.45, 24.86], [2.0, 3.49, 27.64], [6.02, 1.14, 28.89], [4.03, 6.97, 6.72], [2.02, 5.81, 7.99], [2.01, 5.81, 10.79], [6.03, 3.48, 12.06], [2.01, 5.81, 15.16], [4.02, 4.64, 16.43], [4.02, 4.64, 19.22], [2.01, 5.81, 20.49], [4.02, 4.64, 23.6], [2.01, 3.48, 24.86], [-0.0, 6.98, 27.65], [4.03, 4.64, 28.87], [8.05, 0.01, 6.72], [0.0, 9.29, 7.99], [0.0, 9.29, 10.79], [4.02, 6.97, 12.06], [0.0, 9.29, 15.16], [2.01, 8.13, 16.43], [2.01, 8.13, 19.22], [0.0, 9.29, 20.49], [2.01, 8.13, 23.6], [0.0, 6.97, 24.87], [-2.03, 10.43, 27.65], [2.02, 8.13, 28.91], [-2.01, 3.49, 6.72], [8.05, 2.33, 7.99], [8.04, 2.32, 10.79], [12.07, 0.0, 12.06], [8.04, 2.32, 15.16], [10.06, 1.16, 16.43], [10.06, 1.16, 19.22], [8.04, 2.32, 20.49], [10.06, 1.16, 23.6], [8.04, 0.0, 24.86], [6.05, 3.46, 27.64], [10.05, 1.16, 28.91], [-4.02, 6.97, 6.72], [6.04, 5.81, 7.99], [6.03, 5.81, 10.79], [10.06, 3.48, 12.06], [6.03, 5.81, 15.16], [8.04, 4.64, 16.43], [8.04, 4.64, 19.22], [6.03, 5.81, 20.49], [8.04, 4.64, 23.6], [6.04, 3.48, 24.86], [4.03, 6.98, 27.64], [8.05, 4.62, 28.9], [0.0, 0.01, 6.72], [4.03, 9.29, 7.99], [4.02, 9.29, 10.79], [8.04, 6.97, 12.06], [4.02, 9.29, 15.16], [6.03, 8.13, 16.43], [6.03, 8.13, 19.22], [4.02, 9.29, 20.49], [6.03, 8.13, 23.6], [4.02, 6.97, 24.86], [2.01, 10.44, 27.64], [6.04, 8.12, 28.91], [6.58, 0.17, 41.31], [7.97, 1.51, 39.76], [6.58, 0.17, 38.22], [6.13, 2.04, 35.27], [7.98, 1.5, 33.7], [6.11, 2.06, 32.19], [4.26, 2.58, 41.31], [5.65, 3.92, 39.76], [4.26, 2.58, 38.22], [3.79, 4.46, 35.29], [5.65, 3.92, 33.75], [3.79, 4.44, 32.22], [-2.7, 9.81, 41.31], [4.72, 0.71, 39.76], [-2.7, 9.82, 38.22], [2.87, 1.22, 35.27], [4.73, 0.69, 33.73], [2.89, 1.24, 32.19], [1.94, 4.99, 41.31], [3.33, 6.33, 39.76], [1.94, 4.99, 38.22], [1.46, 6.86, 35.26], [3.32, 6.34, 33.73], [1.47, 6.84, 32.16], [1.01, 1.77, 41.31], [2.4, 3.12, 39.76], [1.01, 1.78, 38.22], [0.53, 3.64, 35.26], [2.39, 3.09, 33.75], [0.56, 3.63, 32.18], [6.11, 9.01, 41.31], [-4.56, 10.35, 39.76], [6.12, 9.01, 38.22], [11.68, 0.43, 35.24], [-4.57, 10.34, 33.71], [11.7, 0.43, 32.14], [-0.38, 7.4, 41.31], [1.01, 8.74, 39.76], [-0.38, 7.41, 38.22], [-0.84, 9.26, 35.25], [1.02, 8.74, 33.7], [-0.84, 9.28, 32.15], [-1.31, 4.19, 41.31], [0.08, 5.53, 39.76], [-1.31, 4.19, 38.22], [-1.78, 6.06, 35.24], [0.07, 5.51, 33.71], [-1.77, 6.05, 32.14], [9.83, 0.97, 41.31], [-0.85, 2.31, 39.76], [9.83, 0.98, 38.22], [9.36, 2.85, 35.24], [-0.86, 2.29, 33.7], [9.36, 2.85, 32.14], [2.86, 8.2, 41.31], [4.26, 9.55, 39.76], [2.87, 8.21, 38.22], [2.41, 10.08, 35.24], [4.25, 9.54, 33.69], [2.4, 10.08, 32.14], [-3.63, 6.6, 41.31], [-2.24, 7.94, 39.76], [-3.63, 6.6, 38.22], [-4.08, 8.47, 35.24], [-2.24, 7.93, 33.69], [-4.09, 8.47, 32.15], [7.51, 3.38, 41.31], [8.9, 4.72, 39.76], [7.51, 3.39, 38.22], [7.05, 5.28, 35.26], [8.89, 4.72, 33.7], [7.02, 5.26, 32.18], [5.18, 5.79, 41.31], [6.58, 7.14, 39.76], [5.19, 5.8, 38.22], [4.72, 7.68, 35.26], [6.57, 7.15, 33.71], [4.71, 7.65, 32.16]], "largest_force_eV_per_A": 0.078}, "notes_on_the_results": {"warnings": ["The Fermi level has reached r²SCAN's own valence band, whose carriers hold it back, so the barriers are less sure. The edges are read just behind the relaxed atoms.", "A negative barrier's size isn't reliable, since the edges were corrected after the charge had settled, and the k-mesh misses the band's extremum. It means that there is little or no barrier, and that the other is about the gap."]}, "run_times": ["structure search with the learned potential PET-MAD and D3 (186 atoms): 243 s on 16 vCPUs (AMD EPYC).", "r²SCAN+rVV10 potentials and edges of a bulk crystal in our DFT code (4 atoms): 8 s on 16 vCPUs (Intel Xeon).", "HSE06 band edges of a bulk crystal in our DFT code (4 atoms): 13 s on 16 vCPUs (AMD EPYC).", "r²SCAN+rVV10 relaxation of a slab in our DFT code, 3 runs (78 to 186 atoms): 105 to 802 s each on 16 vCPUs (Intel Xeon).", "r²SCAN+rVV10 single point of a slab in our DFT code (186 atoms): 945 s on 60 vCPUs (Intel Xeon).", "r²SCAN+rVV10 single point of a slab in our DFT code, 2 runs (78 to 108 atoms): 90 to 318 s each on 16 vCPUs (Intel Xeon)."]}